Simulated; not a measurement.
{"film": "amorphous Ga–Zn oxide (Ga:Zn = 1:2)", "defect": "one F in place of an O", "series": "F atoms in place of O in amorphous Ga–Zn oxide (Ga:Zn = 1:2), from site to site", "method": "Plane-wave PAW DFT in our DFT code, at the one k-point (¼, ¼, ¼) and at the film's own fixed lattice. r²SCAN found the structures, with the middle of a smooth cutoff at 330 eV in the searches and then at 540 eV. HSE06, DD-PBE0 and HISS are single points at those structures, at 510 eV. DD-PBE0 has 1/ε∞ = 0.302 of exact exchange, by the film's calculated ε∞, and HISS is a double range-separated hybrid. An even number of electrons was relaxed without spin, and then tested for a lower magnetic state in r²SCAN, but not in the hybrids. \"HSE06, relaxed\" is no single point, but has each structure converged again in HSE06. At each charge DFT relaxed starting structures about the site. Where a first round of those gave a form of the wanted sort, with an even number of electrons, a learned potential proposed more. The lowest form of that sort was taken, which needn't be the lowest in the cell. Where hops were searched, it then settled, step by step, into any lower minimum that it reaches with its charge kept, either over less than 0.2 eV or, if that minimum is no hop away, by a way no higher than its lowest hop. The film wasn't annealed about it. At +1 it's the ion F⁻ at the chosen O's site, or within 2.5 Å of it. At −1, r²SCAN searched for a form that traps two further electrons on metals, of which one lies within 4.2 Å of that site or of the ion. Where there is none, or the level (+1/−1) lies over the conduction edge, it's a shallow donor as far as this search shows, and any such trap is at most metastable. Its starts had the ion at or beside its site, so that form and level are for an ion that has had no time to diffuse away. Parting into a neutral vacancy and a distant ion is often lower, and is estimated apart, where both were calculated. That adds the vacancy's formation energy to that of the added ion that is its cell's lowest in r²SCAN, with no interaction or barrier. Charge 0 wasn't searched, since all three traps of one electron that we tested gave it to the band in a larger cell. A hop moves the defect by over 1.5 Å, or changes which anions are bonded to each other. It keeps its charge all the way, and in r²SCAN has a barrier back of at least 0.15 eV. Ways on which the charge leaves for a band weren't aimed at, and don't count. A move of under 2.5 Å counts only if the ion both loses a metal and gains one. Changing places with an O was hardly searched. A hop may only cross the void that it's in, and leaving that can take several times as much, so the lowest doesn't show how mobile it is. Its hops were aimed at places between the film's atoms. Most leave its own site vacant, though an O may move in. Those by way of a second vacancy, which may be far lower, weren't searched. A hop's barrier is r²SCAN's highest saddle over the start, with no zero-point energy or correction for images. Where it has several, those within 0.1 eV of that one were tested too, and some lower ones, as where its prefactor is large. Its rate adds the waiting time over any of them that lengthens the wait by a quarter or more in some method. An untested one may still be the slowest. A rate is along that one way, and counts no time in any minimum but the start. A hop's end may fall further. A single hop may be undone, so these aren't the activation energies of diffusion. Climbing-image nudged elastic bands (NEBs) ran towards the likeliest neighbouring minima. A saddle was sought at each hump, and any that converged was relaxed down both sides, until saddles, or NEBs with no hump, joined the two ends, or a few rounds had run. The lowest hops found are given, with each sort of end in turn. Rates are from harmonic transition-state theory with quantum modes and no thermal expansion, times Skodje and Truhlar's tunnelling factor for a parabolic barrier. A prefactor is one saddle's rate divided by exp(−barrier/kT), so it includes the zero-point energy, which the barrier leaves out. Every method's rate has r²SCAN's prefactor, in which any other mode within 15 cm⁻¹ of zero counts as 15. The modes are the whole cell's, at the lower cutoff. Structures and charges are r²SCAN's. A way that was still unjoined after a few rounds of NEBs was dropped, unless those put it under every joined hop, in which case more were run. In, Ga and Zn count as bonded to O, F or N within 2.65, 2.35 and 2.5 Å, and to Cl within 0.35 more. Two anions are bonded within 2.1 Å, or 2.3 with Cl. A metal's count of O leaves out an added O₂. Its bond to O is broken or made if it passes that length by 0.15 Å on both sides.", "film's_making": "The film is modelled by 7 cubic, periodic and stoichiometric cells of 156 atoms, with no surface and no hydrogen of their own. A learned potential cooled each from a melt, at 30 K/ps from 1,900 to 700 K, at no pressure. Most compositions were cooled more slowly, but those like this one then tend to crystallise. 1 more of this film's cells was dropped for beginning to crystallise. r²SCAN relaxed the cells to zero pressure, though a cube keeps a shear stress of about 1 GPa, and aged them: it put a vacancy (neutral, and +2) or a proton at each O, or a hydride beside each metal atom, relaxed, undid that and relaxed again, and kept any form that was over 0.04 eV lower with no O–O or metal–metal bond. A wider search can still find lower ones. A sputtered or ALD film isn't made so, and its structure may differ.", "known_errors": "At 14 sites of seven such defects in two compositions, r²SCAN's search was repeated with about twice the starts and paths. Two, of F and Cl in an O's place, found lower starts and hadn't ended. Of the others' 14 lowest barriers, eight stayed within 0.05 eV, and six fell, by 3 to 23%, so a lower hop is often missed. Converged again in cells four times as large, in r²SCAN at the lower cutoff, 13 barriers moved by 0.06 eV (root mean square; 4% of their mean), and one of them by about 20%. Another, which moves 26 atoms, didn't converge there. At the same structures, 94 r²SCAN barriers, none of them O₂'s, differed in VASP by 0.05 eV (root mean square; 4% of their mean), and the oxide ion's by 9%. Against the RPA at the same structures, 131 barriers of F, Cl, N₂ and the oxide ion differed by 8% in r²SCAN, 4% in HSE06, 5% in DD-PBE0 and 14% in HISS (root mean squares, over their mean of 1.3 eV). These defects' prefactors weren't tested, and nor was the harmonic approximation.", "lab_check": "We know of no measured barrier or rate that is surely this defect's, so these values are unchecked.", "cell": {"atoms": "Ga24 Zn48 O84", "side_Å": 12.56, "film's_density_g/cm³": 5.14}, "site": "cell 4, site 104 (Zn4), an O that was chosen at random, apart from its cell's others", "charges": [{"charge": "+1", "start": {"it_is": "a fluoride ion", "its_anions": [{"atom": "F", "its_metals_(and_how_many_O_each_has)": "Zn at 1.97 Å (3 O), Zn at 2.10 Å (3 O), Zn at 2.13 Å (3 O)", "Bader_charge_e": -0.8}]}, "search": "18 relaxations at neighbouring places, 12 NEBs and 14 saddles, some of which may be the same", "hops": [{"hop": "F moves to another place", "its_move_Å": 2.89, "its_metals": {"kept": "none", "lost": "Zn3", "gained": "Zn3"}, "from_its_site_at_the_start_and_the_end_Å": [0.4, 3.1], "an_O_ends_within_1_Å_of_where_it_was": false, "saddles_on_the_way": 3, "film's_change": {"furthest_move": "F by 2.89 Å", "move_over_0.5_Å": "1 F and 4 O", "bonds_broken": "1 Ga–O and 2 Zn–O", "bonds_made": "3 Zn–O"}, "saddle": {"its_unstable_mode_moves_most": "F", "its_anions": [{"atom": "F", "its_metals_(and_how_many_O_each_has)": "Zn at 2.14 Å (3 O), Zn at 2.19 Å (3 O), Zn at 2.24 Å (4 O), Zn at 2.28 Å (4 O)", "Bader_charge_e": -0.8}], "atoms_within_3.5_Å_of_the_moving_F_xyz": "F 0.00 0.00 0.00; Zn -2.09 -0.28 0.37; Zn -0.95 1.43 -1.37; Zn 1.36 -0.78 1.60; Zn 1.87 1.07 -0.76; O -1.87 -0.27 -1.55; O 0.69 2.52 -0.26; O 0.37 0.64 2.55; O 2.67 -0.49 -0.02; Zn -0.72 -2.00 -1.77; O 0.62 -2.53 1.14; Zn 0.16 2.32 1.66; O -2.28 -1.88 1.41; O 1.32 -2.30 -2.06", "imaginary_wavenumber_cm⁻¹": 81}, "end": {"it_is": "a fluoride ion", "its_anions": [{"atom": "F", "its_metals_(and_how_many_O_each_has)": "Zn at 2.11 Å (3 O), Zn at 2.17 Å (4 O), Zn at 2.19 Å (4 O)", "Bader_charge_e": -0.8}]}, "end_over_the_start_eV": {"r²SCAN": 1.41, "HSE06": 1.51, "DD-PBE0": 1.54, "HISS": 1.57, "HSE06, relaxed": 1.51}, "barrier_eV": {"r²SCAN": 1.57, "HSE06": 1.68, "DD-PBE0": 1.73, "HISS": 1.82, "HSE06, relaxed": 1.69}, "barrier's_range_across_methods": {"eV": 0.26, "percent_of_their_mean": 15}, "zero-point_change_eV": -0.05, "other_saddles_that_slow_it": [{"over_r²SCAN's_highest_eV": {"r²SCAN": -0.11, "HSE06": -0.13, "DD-PBE0": -0.13, "HISS": -0.15}, "imaginary_wavenumber_cm⁻¹": 66, "zero-point_change_eV": -0.02, "prefactor_THz": {"100 °C": 36.0, "250 °C": 35.0, "400 °C": 35.0}}], "rates": {"100 °C": {"prefactor_THz": 240.0, "log10_of_the_rate_per_second": {"r²SCAN": -6.8, "HSE06": -8.4, "DD-PBE0": -9.1, "HISS": -10.3, "HSE06, relaxed": -8.5}, "range_in_decades": 3.4}, "250 °C": {"prefactor_THz": 220.0, "log10_of_the_rate_per_second": {"r²SCAN": -0.9, "HSE06": -2.0, "DD-PBE0": -2.5, "HISS": -3.3, "HSE06, relaxed": -2.1}, "range_in_decades": 2.4}, "400 °C": {"prefactor_THz": 210.0, "log10_of_the_rate_per_second": {"r²SCAN": 2.3, "HSE06": 1.5, "DD-PBE0": 1.1, "HISS": 0.5, "HSE06, relaxed": 1.4}, "range_in_decades": 1.8}}, "notes": ["Its rates count the other saddle given too, while the barrier and the prefactor beside them are those of r²SCAN's highest alone. A height over it is from single points at both saddles, as the search left them, with spin tested only at a narrow gap. Relaxed HSE06 takes HSE06's."]}], "barriers_of_the_other_hops_that_were_found,_in_r²SCAN_at_the_lower_cutoff_eV": [2.11, 2.23, 2.3, 2.54]}], "note_on_the_runs": "A run of rough relaxations has up to four, with the time of all and the steps of the longest.", "run_times": ["rough r²SCAN relaxations of a search, in our DFT code, 5 runs (156 atoms): 543 to 1,070 s each on 4 vCPUs (AMD EPYC, Intel Xeon).", "rough r²SCAN bands, with their saddles and descents, in our DFT code, 12 runs (156 atoms): 108 to 5,648 s each on 4 vCPUs (AMD EPYC, Intel Xeon).", "r²SCAN saddle search and single point, in our DFT code (156 atoms): 362 s on 8 vCPUs (Intel Xeon).", "single points in HSE06, DD-PBE0, HISS, with the search for lower states, in our DFT code, 2 runs (156 atoms): 38 to 41 s each on one H100.", "HSE06 saddle search and single point, in our DFT code (156 atoms): 30 s on one H100.", "r²SCAN relaxation and single point, in our DFT code (156 atoms): 253 s on 8 vCPUs (Intel Xeon).", "HSE06 relaxation and single point, in our DFT code (156 atoms): 29 s on one H100.", "the whole cell's rough r²SCAN force constants, by finite differences, in our DFT code, 3 runs (156 atoms): 163 to 195 s each on one H100.", "single points in r²SCAN, HSE06, DD-PBE0, HISS, with the search for lower states, in our DFT code, 2 runs (156 atoms): 37 to 38 s each on one H100."]}